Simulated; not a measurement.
{"property": "how strain changes a point defect's energies", "host": "polar Hf0.5Zr0.5O2 with its cations ordered", "formula": "HfZrO4", "defect": "Mg on a site of Hf", "symbol": "Mg_Hf", "method": "Plane-wave PAW DFT, in a supercell of 144 sites with one k-point away from Γ, Gaussian smearing of 0.01 eV and no symmetry, at 0 K and without vibrations, dispersion or spin–orbit coupling. Each charge starts from its own lowest site, structure and spin, which a search of many sites, rebonded shapes and random moves had found in r²SCAN and HSE06, without strain and with an older build. HSE06 relaxed the atoms to 0.005 eV/Å without strain, and to 0.01 at each strain of the series. DD-r²SCAN and r²SCAN each moved the atoms again, without strain. Each method has its own lattice and elastic constants, and its cutoff's middle is 510 eV in HSE06, 570 eV in DD-r²SCAN and 570 eV in r²SCAN. DD-r²SCAN is a dielectric-dependent global hybrid on r²SCAN, whose 20.5% of exact exchange is the inverse of r²SCAN's optical permittivity. Each relaxed cell was searched for lower electronic states, with an open shell's net spin held. A strained one starts from the unstrained structure and magnetic order, so another form may come lower under strain. Dipoles come from the stress less the perfect supercell's, averaged over the defect's own symmetry. Charged formation energies have Kumagai and Oba's correction, with r²SCAN's static permittivity and its slope in the strain. Their dipoles take the band edge's own slope, in place of the program's estimated offset.", "known_error": "Against measurements, and as a share of their mean size, HSE06 missed the volumes of 12 dopants in Si, Ge, GaAs and diamond by 20% on average, the pressure shifts of 16 levels in Si, Ge, GaAs and InP by 19%, and the traceless dipoles of 6 defects in Si and diamond by 26%, with every clear sign right. Most of those levels' shifts are largely the band's own. No other host was checked, and so no oxide or nitride.", "definitions": "Strain and stress are positive in tension. The conventional cell's a lies along x and its b in the plane of x and y, and tensors are listed as xx, yy, zz, yz, xz and xy. The elastic dipole is minus the formation energy's slope in the strain, with the atoms' chemical potentials fixed. The relaxation volume is that energy's slope in the pressure, where 1 Å³ is 6.24 meV/GPa. It's the crystal's change of volume at a fixed number of sites. An atom's listed neighbours are only its nearest, and may leave out bonds that are over about a tenth longer. A charged defect's values depend on where its electrons go, and have the Fermi level tied to the valence band's top unless they name the conduction band. Where a strain splits either edge, dipoles and slopes take its mean, while the series takes the highest valence state and the lowest conduction one. Under biaxial strain the crystal is a film on the named plane with a free face, and under uniaxial stress a bar along the named direction with free sides, both by linear elasticity. The values hold only for the printed form and its copies under the host's symmetry. Any form on an unlike site or along an unlike bond wasn't strained, though it can lie close in energy and have slopes of the other sign.", "notes": ["By the search it can also take the charge 0 and +1, at which it wasn't strained.", "All the methods share a supercell and k-point that needn't have the host's symmetry. Where an unpaired electron has nearly equal orbitals to choose from, that can pick one or turn the dipole."], "host_crystal": {"space_group": "Pc", "a_b_c_Å": {"HSE06": [5.256, 5.046, 5.072], "DD-r²SCAN": [5.242, 5.034, 5.059], "r²SCAN": [5.265, 5.051, 5.078]}, "β_in_HSE06_degrees": 90.2, "volume_per_atom_Å3": {"HSE06": 11.21, "DD-r²SCAN": 11.13, "r²SCAN": 11.25}, "bulk_modulus_GPa": {"HSE06": 215, "DD-r²SCAN": 227, "r²SCAN": 214}, "elastic_constants_in_HSE06_GPa": {"C11": 370, "C12": 141, "C13": 105, "C22": 415, "C23": 132, "C25": 3, "C33": 406, "C35": 3, "C44": 95, "C46": -2, "C55": 88, "C66": 130}, "band_gap_eV": {"HSE06": 5.63, "DD-r²SCAN": 6.36, "r²SCAN": 4.47}, "gap_under_pressure_meV_per_GPa": {"HSE06": 10.9, "DD-r²SCAN": 13.5, "r²SCAN": 13.0}, "dipole_to_add_per_unit_charge_for_the_conduction_band_in_HSE06_eV": [-0.3, 3.6, 4.3, 0.0, 0.6, 0.0]}, "states": [{"charge": -1, "net_spin_μB": 1, "structure_in_HSE06": {"point_group_within_0.04_Å": "1", "in_words": "One Mg has 6 O at 2.10 to 2.21 Å and 1 O at 2.51 Å, and lies 0.18 Å from a site of Hf, which in the perfect crystal has 7 neighbours at a mean 2.15 Å. The largest moments, in μB, are 0.79 on O.", "nearest_atoms_Å": ["Mg 0.00 0.00 0.00", "O -1.50 0.94 1.12", "O -1.00 -1.63 -0.86", "O 1.17 1.33 1.17", "O 0.44 -1.08 1.78", "O 1.61 -1.11 -0.89", "O 1.01 1.36 -1.41", "O -1.75 1.01 -1.48"]}, "Bader_charges_and_volumes_in_HSE06": "Mg +1.77 e and 4.8 Å³; the perfect host's Hf +2.78 e and 9.7 Å³; the perfect host's O -1.38 e and 11.9 Å³; the perfect host's Zr +2.74 e and 9.8 Å³", "elastic_dipole_eV": {"HSE06": [-1.6, 2.5, 5.0, 0.0, 0.7, 1.0], "DD-r²SCAN": [-1.6, 2.3, 5.0, 0.1, 0.7, 1.2], "r²SCAN": [-2.9, 2.8, 4.9, -0.2, 0.6, 0.4]}, "relaxation_volume_Å3": {"HSE06": 1.3, "DD-r²SCAN": 1.3, "r²SCAN": 1.1}, "relaxation_volume_with_the_Fermi_level_at_the_conduction_band_Å3": {"HSE06": -0.4, "DD-r²SCAN": -0.9, "r²SCAN": -1.0}, "slopes_of_the_formation_energy": {"meV_per_%_of_biaxial_strain": {"(0 0 1)": {"HSE06": 20, "DD-r²SCAN": 23, "r²SCAN": 31}}, "meV_per_%_of_strain_under_uniaxial_stress": {"[1 0 0]": {"HSE06": 32, "DD-r²SCAN": 31, "r²SCAN": 46}}}}, {"charge": -2, "net_spin_μB": 0, "structure_in_HSE06": {"point_group_within_0.1_Å": "1", "in_words": "One Mg has 6 O at 2.06 to 2.30 Å, and lies on a site of Hf, which in the perfect crystal has 7 neighbours at a mean 2.15 Å.", "nearest_atoms_Å": ["Mg 0.00 0.00 0.00", "O -0.96 -1.61 -0.85", "O 0.51 -0.94 1.82", "O -1.45 1.06 1.14", "O 1.71 -0.98 -0.88", "O 1.23 1.45 1.19", "O 1.07 1.49 -1.39"]}, "Bader_charges_and_volumes_in_HSE06": "Mg +1.77 e and 4.9 Å³", "elastic_dipole_eV": {"HSE06": [-1.0, 5.7, 5.4, -0.6, 0.6, -1.0], "DD-r²SCAN": [-0.9, 5.9, 5.6, -0.7, 0.5, -0.9], "r²SCAN": [-1.0, 5.5, 5.5, -0.6, 0.5, -0.9]}, "relaxation_volume_Å3": {"HSE06": 2.3, "DD-r²SCAN": 2.4, "r²SCAN": 2.3}, "relaxation_volume_with_the_Fermi_level_at_the_conduction_band_Å3": {"HSE06": -1.2, "DD-r²SCAN": -1.9, "r²SCAN": -1.8}, "slopes_of_the_formation_energy": {"meV_per_%_of_biaxial_strain": {"(0 0 1)": {"HSE06": -16, "DD-r²SCAN": -16, "r²SCAN": -12}}, "meV_per_%_of_strain_under_uniaxial_stress": {"[1 0 0]": {"HSE06": 35, "DD-r²SCAN": 37, "r²SCAN": 36}}}}], "levels": [{"transition": "(-1/-2)", "above_the_valence_band_eV": {"HSE06": 1.09, "DD-r²SCAN": 1.53, "r²SCAN": 0.41}, "growth_of_its_distance_from_the_valence_band_meV_per_GPa": {"HSE06": 6, "DD-r²SCAN": 7, "r²SCAN": 8}, "growth_of_its_distance_from_the_conduction_band_meV_per_GPa": {"HSE06": 5, "DD-r²SCAN": 7, "r²SCAN": 5}}], "agreement_of_the_methods": "Each of the defect's volumes and slopes has 3 methods. Of the 10 that aren't close to zero, they agree on every sign, and their range is a median 28% of the largest size. They agree on the order of the charges' volumes.", "series_in_HSE06": {"hydrostatic_pressure": {"volume_change_%": [-1.5, 0.0, 1.5], "pressure_GPa": [3.38, 0.0, -3.06], "band_gap_eV": [5.668, 5.627, 5.598], "charge_-1": {"change_in_formation_energy_meV": [23, 0, -29], "mean_distance_from_Mg_to_its_6_nearest_O_Å": [2.125, 2.134, 2.143]}, "charge_-2": {"change_in_formation_energy_meV": [46, 0, -50], "mean_distance_from_Mg_to_its_6_nearest_O_Å": [2.158, 2.169, 2.177]}, "(-1/-2)_above_the_valence_band_eV": [1.109, 1.086, 1.066]}, "biaxial_strain_on_(0 0 1)": {"strain_%": [-2.0, -1.0, 0.0, 1.0, 2.0], "stress_GPa": [-10.21, -4.89, 0.0, 4.36, 8.01], "volume_change_per_unit_strain": 1.42, "band_gap_eV": [5.648, 5.638, 5.627, 5.625, 5.643], "rise_of_the_valence_top_beyond_its_mean_slope_meV": [0, -1, 0, -4, -19], "charge_-1": {"change_in_formation_energy_meV": [-91, -31, 0, 10, 8], "mean_distance_from_Mg_to_its_6_nearest_O_Å": [2.119, 2.126, 2.134, 2.141, 2.147]}, "charge_-2": {"change_in_formation_energy_meV": [-12, 9, 0, -26, -54], "mean_distance_from_Mg_to_its_6_nearest_O_Å": [2.152, 2.16, 2.169, 2.176, 2.181]}, "(-1/-2)_above_the_valence_band_eV": [1.165, 1.126, 1.086, 1.05, 1.025]}, "uniaxial_stress_along_[1 0 0]": {"strain_%": [-1.0, 0.0, 1.0], "stress_GPa": [-3.24, 0.0, 2.98], "volume_change_per_unit_strain": 0.55, "band_gap_eV": [5.607, 5.627, 5.648], "charge_-1": {"change_in_formation_energy_meV": [-38, 0, 26], "mean_distance_from_Mg_to_its_6_nearest_O_Å": [2.134, 2.134, 2.134]}, "charge_-2": {"change_in_formation_energy_meV": [-40, 0, 30], "mean_distance_from_Mg_to_its_6_nearest_O_Å": [2.168, 2.169, 2.167]}, "(-1/-2)_above_the_valence_band_eV": [1.084, 1.086, 1.091]}}, "run_times": ["HSE06 relaxation and search for lower states of the perfect supercell, in the DFT code (144 atoms): 38 s on one H100.", "HSE06 relaxation and search for lower states, in the DFT code, 2 runs (144 atoms): 47 to 48 s each on one H200.", "HSE06 relaxations and searches for lower states under strain of the perfect supercell, in the DFT code, 2 runs (144 atoms): 71 to 140 s each on one H200.", "HSE06 relaxations and searches for lower states under strain of the perfect supercell, in the DFT code (144 atoms): 72 s on one H100.", "HSE06 relaxations and searches for lower states under strain, in the DFT code, 2 runs (144 atoms): 284 to 286 s each on one H200.", "DD-r²SCAN relaxation and search for lower states of the perfect supercell, in the DFT code (144 atoms): 51 s on one H100.", "DD-r²SCAN relaxation and search for lower states, in the DFT code, 2 runs (144 atoms): 48 to 55 s each on one H200.", "r²SCAN relaxation and search for lower states of the perfect supercell, in the DFT code (144 atoms): 185 s on 8 vCPUs (AMD EPYC).", "r²SCAN relaxation and search for lower states, in the DFT code, 2 runs (144 atoms): 299 to 418 s each on 8 vCPUs (AMD EPYC)."]}